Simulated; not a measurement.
{"series": "Diffusion of Cu along the Σ3 (111)[1-10] symmetric tilt boundary of metals", "what_changes": "the host", "about": "These values are gathered from the members' own records, and the series may have further members that aren't given here. A pair of members is compared in the methods that have both. The methods disagree on it if two put it in opposite orders, each by more than any stated margin, and it's otherwise too close to tell if one is within that margin. Signs are counted likewise. A percentage is null where the mean size is within the margin. Agreement between methods doesn't show that they're right.", "quantities": [{"quantity": "activation energy in the easiest direction, in eV", "methods_and_checks": [{"for": ["Al (fcc)", "Mo (bcc)", "Rh (fcc)", "Ta (bcc)", "W (bcc)", "Ir (fcc)"], "about": "r²SCAN forms and saddles in the DFT code, from a learned potential's search, with the other methods as single points on those structures, scaled to their own lattices. They're at 0 K, with one defect in a small periodic cell. Each activation energy counts from the lowest state in its own cell, so a boundary that binds the mover can have a higher one than the crystal and still carry more. H, B, C, N and O were made to travel only as interstitials. This sort missed its lab check, of activation energies in metals. Differences between guests in one metal were off by 0.41 eV, or 148% of their measured size. Differences between metals' self-diffusion were off by 0.50 eV, or 54% of their measured size. Most guests' measurements are of the triple product, which includes segregation, and were compared with the route's top over the guest in the perfect crystal. The median of three of our higher-energy boundaries stood for a polycrystal. Each was taken in its easiest direction, though a real polycrystal needs the harder ones too."}, {"for": ["Co (fcc)"], "about": "Each activation energy counts from the lowest state in its own cell, so a boundary that binds the mover can have a higher one than the crystal and still carry more. H, B, C, N and O were made to travel only as interstitials. This sort missed its lab check, of activation energies in metals. Differences between guests in one metal were off by 0.41 eV, or 148% of their measured size. Differences between metals' self-diffusion were off by 0.50 eV, or 54% of their measured size. Most guests' measurements are of the triple product, which includes segregation, and were compared with the route's top over the guest in the perfect crystal. The median of three of our higher-energy boundaries stood for a polycrystal. Each was taken in its easiest direction, though a real polycrystal needs the harder ones too."}], "members": [{"member": "Al (fcc)", "r²SCAN": 1.26, "PBEsol": 1.2, "RPBE": 1.0}, {"member": "Co (fcc)"}, {"member": "Mo (bcc)", "r²SCAN": 1.86, "PBEsol": 1.91, "RPBE": 1.69}, {"member": "Rh (fcc)", "r²SCAN": 3.11, "PBEsol": 3.45, "RPBE": 2.9}, {"member": "Ta (bcc)", "note": "For Cu as an interstitial, or on a site beside an interstitial Ta atom, at the boundary: in this narrow cell it can travel through its periodic image, by a closed row of displaced atoms or by leaving a part of itself behind, which is no lone defect's route. Such forms, and the hops whose proposed paths do so, were set aside. For Cu as an interstitial, or on a site beside an interstitial Ta atom, at the boundary: its highest hop along [1-10] moves 7 atoms at once, by 10.2 Å in all, in a cell only 9.3 Å wide, so its barrier may depend on that width.", "r²SCAN": 2.66, "PBEsol": 2.57, "RPBE": 2.47}, {"member": "W (bcc)", "r²SCAN": 2.38, "PBEsol": 2.32, "RPBE": 2.1}, {"member": "Ir (fcc)", "r²SCAN": 3.45, "PBEsol": 3.8, "RPBE": 3.25}]}, {"quantity": "segregation energy of the lowest state, in eV (negative where it's bound)", "methods_and_checks": [{"for": ["Al (fcc)", "Mo (bcc)", "Rh (fcc)", "Ta (bcc)", "W (bcc)", "Ir (fcc)"], "about": "r²SCAN forms and saddles in the DFT code, from a learned potential's search, with the other methods as single points on those structures, scaled to their own lattices. They're at 0 K, with one defect in a small periodic cell. Each activation energy counts from the lowest state in its own cell, so a boundary that binds the mover can have a higher one than the crystal and still carry more. H, B, C, N and O were made to travel only as interstitials. This sort missed its lab check, of activation energies in metals. Differences between guests in one metal were off by 0.41 eV, or 148% of their measured size. Differences between metals' self-diffusion were off by 0.50 eV, or 54% of their measured size. Most guests' measurements are of the triple product, which includes segregation, and were compared with the route's top over the guest in the perfect crystal. The median of three of our higher-energy boundaries stood for a polycrystal. Each was taken in its easiest direction, though a real polycrystal needs the harder ones too."}, {"for": ["Co (fcc)"], "about": "Each activation energy counts from the lowest state in its own cell, so a boundary that binds the mover can have a higher one than the crystal and still carry more. H, B, C, N and O were made to travel only as interstitials. This sort missed its lab check, of activation energies in metals. Differences between guests in one metal were off by 0.41 eV, or 148% of their measured size. Differences between metals' self-diffusion were off by 0.50 eV, or 54% of their measured size. Most guests' measurements are of the triple product, which includes segregation, and were compared with the route's top over the guest in the perfect crystal. The median of three of our higher-energy boundaries stood for a polycrystal. Each was taken in its easiest direction, though a real polycrystal needs the harder ones too."}], "members": [{"member": "Al (fcc)", "r²SCAN": 0.02, "PBEsol": 0.01, "RPBE": 0.01}, {"member": "Co (fcc)"}, {"member": "Mo (bcc)", "r²SCAN": -1.08, "PBEsol": -0.98, "RPBE": -0.88}, {"member": "Rh (fcc)", "r²SCAN": -0.1, "PBEsol": -0.11, "RPBE": -0.09}, {"member": "Ta (bcc)", "note": "For Cu as an interstitial, or on a site beside an interstitial Ta atom, at the boundary: in this narrow cell it can travel through its periodic image, by a closed row of displaced atoms or by leaving a part of itself behind, which is no lone defect's route. Such forms, and the hops whose proposed paths do so, were set aside. For Cu as an interstitial, or on a site beside an interstitial Ta atom, at the boundary: its highest hop along [1-10] moves 7 atoms at once, by 10.2 Å in all, in a cell only 9.3 Å wide, so its barrier may depend on that width.", "r²SCAN": -1.35, "PBEsol": -1.27, "RPBE": -1.17}, {"member": "W (bcc)", "r²SCAN": -1.49, "PBEsol": -1.29, "RPBE": -1.15}, {"member": "Ir (fcc)", "r²SCAN": -0.22, "PBEsol": -0.22, "RPBE": -0.2}]}, {"quantity": "activation energy in the easiest direction less the perfect crystal's, in eV", "methods_and_checks": [{"for": ["Al (fcc)", "Mo (bcc)", "Rh (fcc)", "Ta (bcc)", "W (bcc)", "Ir (fcc)"], "about": "r²SCAN forms and saddles in the DFT code, from a learned potential's search, with the other methods as single points on those structures, scaled to their own lattices. They're at 0 K, with one defect in a small periodic cell. Each activation energy counts from the lowest state in its own cell, so a boundary that binds the mover can have a higher one than the crystal and still carry more. H, B, C, N and O were made to travel only as interstitials. This sort missed its lab check, of activation energies in metals. Differences between guests in one metal were off by 0.41 eV, or 148% of their measured size. Differences between metals' self-diffusion were off by 0.50 eV, or 54% of their measured size. Most guests' measurements are of the triple product, which includes segregation, and were compared with the route's top over the guest in the perfect crystal. The median of three of our higher-energy boundaries stood for a polycrystal. Each was taken in its easiest direction, though a real polycrystal needs the harder ones too."}, {"for": ["Co (fcc)"], "about": "Each activation energy counts from the lowest state in its own cell, so a boundary that binds the mover can have a higher one than the crystal and still carry more. H, B, C, N and O were made to travel only as interstitials. This sort missed its lab check, of activation energies in metals. Differences between guests in one metal were off by 0.41 eV, or 148% of their measured size. Differences between metals' self-diffusion were off by 0.50 eV, or 54% of their measured size. Most guests' measurements are of the triple product, which includes segregation, and were compared with the route's top over the guest in the perfect crystal. The median of three of our higher-energy boundaries stood for a polycrystal. Each was taken in its easiest direction, though a real polycrystal needs the harder ones too."}], "members": [{"member": "Al (fcc)", "r²SCAN": -0.12, "PBEsol": -0.14, "RPBE": -0.14}, {"member": "Co (fcc)"}, {"member": "Mo (bcc)", "r²SCAN": -2.37, "PBEsol": -2.14, "RPBE": -2.11}, {"member": "Rh (fcc)", "r²SCAN": -0.33, "PBEsol": -0.33, "RPBE": -0.32}, {"member": "Ta (bcc)", "note": "For Cu as an interstitial, or on a site beside an interstitial Ta atom, at the boundary: in this narrow cell it can travel through its periodic image, by a closed row of displaced atoms or by leaving a part of itself behind, which is no lone defect's route. Such forms, and the hops whose proposed paths do so, were set aside. For Cu as an interstitial, or on a site beside an interstitial Ta atom, at the boundary: its highest hop along [1-10] moves 7 atoms at once, by 10.2 Å in all, in a cell only 9.3 Å wide, so its barrier may depend on that width.", "r²SCAN": -0.2, "PBEsol": -0.57, "RPBE": -0.48}, {"member": "W (bcc)", "r²SCAN": -2.92, "PBEsol": -2.69, "RPBE": -2.66}, {"member": "Ir (fcc)", "r²SCAN": -0.57, "PBEsol": -0.57, "RPBE": -0.56}]}, {"quantity": "activation energy of that mover's dilute flux in the easiest direction less the perfect crystal's, in eV (with the segregation energy counted)", "methods_and_checks": [{"for": ["Al (fcc)", "Mo (bcc)", "Rh (fcc)", "Ta (bcc)", "W (bcc)", "Ir (fcc)"], "about": "r²SCAN forms and saddles in the DFT code, from a learned potential's search, with the other methods as single points on those structures, scaled to their own lattices. They're at 0 K, with one defect in a small periodic cell. Each activation energy counts from the lowest state in its own cell, so a boundary that binds the mover can have a higher one than the crystal and still carry more. H, B, C, N and O were made to travel only as interstitials. This sort missed its lab check, of activation energies in metals. Differences between guests in one metal were off by 0.41 eV, or 148% of their measured size. Differences between metals' self-diffusion were off by 0.50 eV, or 54% of their measured size. Most guests' measurements are of the triple product, which includes segregation, and were compared with the route's top over the guest in the perfect crystal. The median of three of our higher-energy boundaries stood for a polycrystal. Each was taken in its easiest direction, though a real polycrystal needs the harder ones too."}, {"for": ["Co (fcc)"], "about": "Each activation energy counts from the lowest state in its own cell, so a boundary that binds the mover can have a higher one than the crystal and still carry more. H, B, C, N and O were made to travel only as interstitials. This sort missed its lab check, of activation energies in metals. Differences between guests in one metal were off by 0.41 eV, or 148% of their measured size. Differences between metals' self-diffusion were off by 0.50 eV, or 54% of their measured size. Most guests' measurements are of the triple product, which includes segregation, and were compared with the route's top over the guest in the perfect crystal. The median of three of our higher-energy boundaries stood for a polycrystal. Each was taken in its easiest direction, though a real polycrystal needs the harder ones too."}], "members": [{"member": "Al (fcc)", "r²SCAN": -0.11, "PBEsol": -0.13, "RPBE": -0.13}, {"member": "Co (fcc)"}, {"member": "Mo (bcc)", "r²SCAN": -3.46, "PBEsol": -3.13, "RPBE": -2.99}, {"member": "Rh (fcc)", "r²SCAN": -0.43, "PBEsol": -0.44, "RPBE": -0.41}, {"member": "Ta (bcc)", "note": "For Cu as an interstitial, or on a site beside an interstitial Ta atom, at the boundary: in this narrow cell it can travel through its periodic image, by a closed row of displaced atoms or by leaving a part of itself behind, which is no lone defect's route. Such forms, and the hops whose proposed paths do so, were set aside. For Cu as an interstitial, or on a site beside an interstitial Ta atom, at the boundary: its highest hop along [1-10] moves 7 atoms at once, by 10.2 Å in all, in a cell only 9.3 Å wide, so its barrier may depend on that width.", "r²SCAN": -1.54, "PBEsol": -1.83, "RPBE": -1.65}, {"member": "W (bcc)", "r²SCAN": -4.4, "PBEsol": -3.98, "RPBE": -3.81}, {"member": "Ir (fcc)", "r²SCAN": -0.79, "PBEsol": -0.79, "RPBE": -0.76}]}]}